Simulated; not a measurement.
{"material": "amorphous Ge₃₉Se₆₁", "family": "chalcogenide glasses", "design": {"Ge": 39, "As": 0, "Sb": 0, "Si": 0, "Ga": 0, "chalcogens": {"Se": 100}}, "nominal_atomic_percent": {"Ge": 39, "Se": 61.0}, "method": "One small cell of this glass, which a learned potential quenched from the melt. r²SCAN-D3 in the DFT code relaxed the atoms without spin, in a cell whose volume the potential had set, and HSE06 was run on the result. A gap lies between a cell's highest filled and lowest empty levels at Γ. The gap without tail states leaves about four orbitals per hundred atoms out of each band. The formation energy is from the elements' crystals, with no correction. The quench is many orders of magnitude faster than any real melt's, and the glass has no hydrogen or pores, so a deposited film may be denser or lighter. This composition may crystallise or unmix when it is really melted. In tests r²SCAN-D3 lowered the potential's resting cells by 20 to 75 meV/atom, so the potential's structures are approximate.", "check_against_measurements": "None of these values has been checked against measurements.", "atoms_in_the_cell": {"Ge": 31, "Se": 49}, "shows_crystalline_order": false, "formation_energy_ev_per_atom": -0.179, "r2scan_gap_ev": 0.791, "r2scan_gap_without_tail_states_ev": 1.517, "hse06_gap_ev": 1.194, "hse06_gap_without_tail_states_ev": 2.004, "relaxation": {"converged": true, "steps": 18, "energy_change_ev": -1.932, "largest_force_left_ev_per_angstrom": 0.041}, "structure_from_the_learned_potential": {"cubic_cell_side_angstrom": 13.275, "positions_angstrom": {"Ge": [[3.015, 12.54, 4.15], [8.988, 0.266, 11.764], [3.92, 0.046, 0.169], [4.238, 9.769, 4.032], [8.18, 10.126, 12.3], [5.652, 2.886, 1.682], [8.303, 2.82, 4.572], [2.062, 1.977, 5.989], [0.588, 4.401, 10.163], [5.961, 8.875, 6.534], [2.167, 1.608, 10.99], [8.536, 3.26, 12.521], [9.881, 5.189, 2.056], [1.788, 11.737, 11.954], [4.232, 5.48, 7.533], [7.446, 4.887, 7.621], [0.397, 6.75, 12.524], [3.353, 4.573, 12.615], [12.969, 9.907, 3.661], [12.961, 13.088, 4.436], [1.27, 5.334, 4.948], [9.829, 10.647, 8.03], [12.292, 6.444, 6.701], [9.177, 9.047, 2.614], [6.518, 7.669, 9.822], [2.412, 7.594, 2.071], [11.663, 6.597, 9.204], [8.276, 6.615, 12.727], [11.612, 6.662, 3.023], [11.64, 10.894, 10.932], [9.6, 13.028, 5.866]], "Se": [[10.723, 7.378, 5.154], [10.099, 10.746, 5.544], [3.239, 4.059, 5.06], [8.36, 1.28, 0.567], [3.681, 9.421, 6.424], [4.001, 11.1, 12.579], [4.33, 6.876, 9.701], [11.546, 1.129, 5.802], [6.306, 6.477, 6.099], [7.951, 6.74, 2.006], [8.947, 12.974, 8.121], [2.856, 7.202, 12.998], [11.652, 4.15, 9.464], [11.43, 8.518, 1.543], [1.183, 7.379, 6.125], [7.803, 0.476, 4.502], [0.876, 6.793, 9.968], [8.773, 2.216, 10.406], [6.664, 4.684, 12.573], [1.799, 12.748, 9.83], [6.809, 9.7, 8.577], [4.554, 1.588, 11.735], [1.704, 9.856, 2.151], [0.708, 5.813, 2.611], [0.958, 11.449, 5.6], [5.06, 0.338, 2.192], [11.992, 11.972, 2.64], [0.217, 9.989, 12.151], [8.383, 6.2, 9.404], [10.452, 4.668, 13.025], [9.195, 3.581, 6.689], [4.319, 7.324, 3.359], [0.761, 4.107, 12.529], [7.405, 11.966, 11.017], [1.51, 0.227, 0.318], [6.341, 3.9, 3.892], [11.27, 12.942, 12.073], [4.03, 0.5, 5.958], [2.262, 3.221, 9.057], [12.218, 11.109, 8.671], [1.364, 1.285, 3.561], [10.117, 3.063, 3.059], [6.388, 8.462, 12.166], [5.638, 3.589, 8.294], [10.04, 9.119, 11.209], [6.676, 10.054, 4.633], [8.38, 10.948, 1.202], [12.709, 4.205, 5.876], [3.415, 3.93, 1.672]]}}, "structure_relaxed_by_dft": {"cubic_cell_side_angstrom": 13.275, "positions_angstrom": {"Ge": [[2.966, 12.664, 4.261], [9.094, 0.126, 11.798], [3.607, 13.198, 0.176], [4.144, 10.304, 4.484], [8.175, 10.002, 12.499], [5.681, 2.727, 1.756], [8.273, 3.025, 4.595], [2.022, 2.042, 5.969], [0.859, 4.39, 10.019], [6.074, 8.998, 6.514], [1.786, 1.332, 10.849], [8.815, 3.059, 12.662], [10.16, 5.185, 2.063], [1.741, 11.522, 11.618], [3.875, 5.239, 7.661], [7.355, 5.218, 7.425], [0.59, 6.653, 12.508], [3.677, 4.168, 12.472], [12.826, 9.991, 3.679], [12.871, 13.182, 4.512], [1.318, 5.455, 4.968], [9.405, 10.72, 7.826], [12.27, 6.345, 6.743], [9.079, 8.902, 2.887], [6.577, 7.652, 9.857], [2.357, 8.261, 1.891], [11.663, 6.352, 9.305], [8.373, 6.381, 12.731], [11.719, 6.844, 3.041], [11.506, 10.486, 10.9], [9.632, 13.173, 6.006]], "Se": [[10.784, 7.412, 5.153], [9.935, 10.85, 5.507], [3.196, 4.088, 5.005], [8.827, 1.065, 0.675], [3.807, 9.535, 6.782], [3.875, 11.003, 12.523], [4.386, 7.18, 9.54], [11.646, 1.107, 6.169], [6.578, 6.788, 5.752], [8.158, 6.574, 2.003], [8.792, 12.954, 8.239], [2.906, 7.423, 13.024], [11.965, 3.864, 9.388], [11.308, 8.714, 1.669], [1.208, 7.326, 6.359], [7.864, 0.694, 4.69], [0.94, 6.791, 9.896], [8.959, 2.094, 10.501], [6.861, 4.371, 12.775], [1.857, 12.487, 9.516], [7.13, 9.778, 8.578], [4.206, 1.565, 11.808], [1.361, 10.351, 1.981], [0.786, 6.29, 2.629], [1.046, 11.661, 5.612], [4.571, 0.115, 2.316], [11.567, 12.07, 2.934], [0.246, 9.698, 11.844], [8.451, 6.293, 9.293], [10.725, 4.516, 13.077], [9.209, 4.005, 6.567], [4.297, 8.229, 3.177], [1.053, 4.074, 12.403], [7.427, 11.848, 11.178], [1.202, 0.006, 13.254], [6.256, 3.91, 3.896], [11.32, 12.581, 11.915], [4.148, 0.694, 5.826], [2.631, 3.32, 8.926], [11.582, 10.137, 8.558], [1.29, 1.204, 3.462], [10.062, 3.057, 3.029], [6.47, 8.296, 12.205], [5.756, 3.689, 8.073], [9.985, 8.79, 11.558], [6.563, 10.487, 4.75], [8.079, 10.65, 1.427], [12.671, 4.269, 5.538], [3.589, 3.94, 1.615]]}}, "run_times": ["a learned potential's quench at 0.5 K/ps in LAMMPS, 4 melts to a run, 4 runs (400 atoms): 5,039 to 5,072 s each on 4 vCPUs (AMD EPYC).", "a learned potential's quench of 6 small cells in LAMMPS (80 atoms): 164 s on 4 vCPUs (AMD EPYC).", "r²SCAN-D3 relaxation, 6 runs (79 to 80 atoms): 274 to 833 s each on 16 vCPUs (Intel Xeon).", "r²SCAN-D3 single point, 6 runs (79 to 80 atoms): 37 to 60 s each on 16 vCPUs (Intel Xeon).", "HSE06 single point, 6 runs (79 to 80 atoms): 274 to 639 s each on 16 vCPUs (Intel Xeon)."]}